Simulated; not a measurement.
{"material": "R-3m Bi(01-12) on I4/mmm Ba₂ZrO₄(001)", "family": "metals on semiconductors and insulators", "design": {"substrate": "Ba2ZrO4", "film": "Bi", "fit": 1}, "method": "One abrupt interface between two stoichiometric slabs in vacuum, at 0 K, with the film strained to the substrate. Indices are on the axes of each space group's standard setting. Each crystal was relaxed beforehand in r²SCAN+rVV10 in VASP. The learned potential PET-MAD ranked its faces and endings, and with D3 chose the arrangement, and but for magnetic metals and some other magnets set the film's thinning and inner displacements and each slab's far face, which DFT holds as they are. r²SCAN+rVV10 in our DFT code (PAW, 480 eV, dipole correction) relaxed up to 6 Å on each side of the interface, and the same atoms of each slab alone, for up to three pairs of endings. The values are those of the pair with the highest work of separation less the cost of its two cuts, which is the potential's less what the bare slabs gain in DFT. Band edges are those of the unstrained bulk crystals in HSE06, plus any spin–orbit shift from r²SCAN in VASP, lined up by the atoms' potentials in each slab's middle, and followed to the interface along any field there.", "check_against_measurements": {"summary": "The barriers were compared with published measurements on 249 pairs, whatever face was measured and with a pair's two barriers related by its measured gap, and were 0.45 eV off for electrons and 0.53 for holes (root mean square), with the largest misses on wide gaps. Their differences between two substrates under one metal beat predicting none, though for electrons only narrowly without the gaps of over 5 eV, but those between two metals on one substrate didn't: they were 0.44 eV off against 0.38, though 70% of those measured at 0.2 eV or more had the right sign. The works were compared with those of 62 pairs, mostly from liquid drops on ceramics or glass and then raised by 28% (the median by which the solid metals' calculated surface energies exceed their liquids' measured surface tensions), and were 0.76 J/m² too high on average, most of all on nitrides, SiC and diamond, and their differences were worse than predicting none (1.04 against 0.54 J/m²). The dipole is unchecked. Where two metals' barriers were calculated to differ by 0.65 eV or more, the measured difference was typically a third of that, so a ranking of metals is the calculation's, and may not hold in real contacts. The 25 electron barriers that were calculated at 0.6 eV or less, with 1.5 eV or more for holes, were 0.5 eV too low on average. About a fifth of the library was added after this comparison: most of its magnets, ordered alloys and semimetals, every crystal of over 24 atoms, and those with Pr, Nd or a noble gas. Eleven electron barriers with those metals, seven of them Cr's, were then 0.77 eV off, or 0.43 without Cr on BN, which was 2.2 eV too low. Three more were stopped unfinished.", "properties": {"electron barrier": {"bar": "missed, with an error in a change of substrate of 0.63 eV, against a bar of 0.40 and 1.31 for predicting no change", "least_change_taken_as_resolved": "0.65 eV"}, "hole barrier": {"bar": "missed, with an error in a change of substrate of 0.80 eV, against a bar of 0.40 and 1.71 for predicting no change", "least_change_taken_as_resolved": "0.8 eV"}}, "failed": {"a barrier's change between two metals on one substrate": "an error of 0.44 eV, against a bar of 0.40 and 0.38 for predicting no change", "work of separation": "an error in a change of 1.04 J/m², against a bar of 0.45 and 0.54 for predicting no change"}}, "known_limit": "Against measurements of liquid metals on crystals with a gap, this method's works of separation did worse than predicting no change. They are those of ideal, clean faces, and can be many times the measured ones, above all on diamond, SiC and nitrides. Our DFT code often warns that a k-mesh, which is shifted off Γ, lacks the crystal's symmetry. For 107 bulk crystals with that warning, the HSE06 gaps were within 0.1 eV of VASP's. Its effect on the slabs is untested.", "warnings": ["So thin a slab of Bi(01-12) tends to pair its four planes into two bilayers, and then lacks the bulk's interior.", "Nothing tests how far the two crystals would react in time, or whether this interface could be grown. Other faces, endings or oxygen contents can give very different values."], "caution": "Some of these results are doubtful; see the notes after them.", "substrate": {"formula": "Ba2ZrO4", "space_group": "I4/mmm", "lattice_lengths_A": [4.182, 4.182, 13.431], "face": "(001)", "cells_in_the_ending": 1, "outer_planes_before_relaxing": "BaO, ZrO₂ at 2.1 Å", "on_the_relaxed_bare_face": "each element's outermost atom lies at a depth of 0.0 Å for O, 0.1 Å for Ba and 2.1 Å for Zr", "hse06_gap_eV": 4.61, "r2scan_rvv10_gap_without_spin_orbit_coupling_eV": 3.61, "spin_orbit_coupling_included": true, "bare_ionisation_energy_eV": 4.77, "bare_electron_affinity_eV": 0.16}, "film": {"formula": "Bi", "space_group": "R-3m", "lattice_lengths_A": [4.524, 4.524, 12.052], "face": "(01-12)", "cells_in_the_ending": 1, "outer_planes_before_relaxing": "Bi₂, Bi₂ at 3.4 Å", "note": "The lattice lengths are the unstrained crystal's, and the bare levels the strained film's.", "bare_work_function_eV": 4.15}, "fit": "4 cells of Bi(01-12) on 5 of Ba₂ZrO₄(001), with [01-1-1] along [2-10], in 87.4 Å² and 137 atoms; the film is strained by +3.4% and −2.4% in the plane and +0.3% along its normal", "values": {"electron_barrier_eV": 2.36, "hole_barrier_eV": 2.25, "work_of_separation_J_per_m2": 0.46, "shortest_distance_across_A": 2.26, "interface_dipole_eV": 1.63}, "standard_errors": {}, "definitions": {"electron_barrier_eV": "The substrate's conduction edge less the Fermi level.", "hole_barrier_eV": "The Fermi level less the substrate's valence edge.", "work_of_separation_J_per_m2": "The energy to part the interface into two relaxed slabs, with the film still strained.", "shortest_distance_across_A": "The shortest distance between an atom of the substrate and one of the film.", "interface_dipole_eV": "How far joining raises the film's levels against the substrate's, from where a common vacuum level puts them."}, "search": ["the learned potential PET-MAD, with D3's dispersion, relaxed 32 placings, and has a work of separation of 0.50 J/m² for this one", "Ba₂ZrO₄ ends, before relaxing and in one cell of its face, in BaO, ZrO₂ at 2.1 Å", "Bi ends, before relaxing and in one cell of its face, in Bi₂, Bi₂ at 3.4 Å"], "other_endings": [], "bonding": "shortest distance across 2.26 Å (Bi–O, the film's atom first); contacts within 1.17 times their covalent radii and 0.7 Å of both atoms' shortest: Bi–O 1.1 per nm² at 2.26 Å, Bi–Ba 10.3 per nm² at 3.56–4.12 Å", "structure": {"cell_A": [[4.182, 8.363, 0.0], [-8.363, 4.182, 0.0], [0.0, 0.0, 44.8]], "symbols": "O Ba Zr O O Ba O O Ba Zr O O Ba O O Ba Zr O O Ba O O Ba Zr O O Ba O O Ba Zr O O Ba O O Ba Zr O O Ba O O Ba Zr O O Ba O O Ba Zr O O Ba O O Ba Zr O O Ba O O Ba Zr O O Ba O O Ba Zr O O Ba O O Ba Zr O O Ba O O Ba Zr O O Ba O O Ba Zr O O Ba O O Ba Zr O O Ba O Bi Bi Bi Bi Bi Bi Bi Bi Bi Bi Bi Bi Bi Bi Bi Bi Bi Bi Bi Bi Bi Bi Bi Bi Bi Bi Bi Bi Bi Bi Bi Bi", "substrate_atoms": 105, "positions_from_the_learned_potential_A": [[-4.19, 4.19, 7.17], [-2.09, 6.28, 7.29], [-4.18, 4.18, 9.23], [-2.1, 4.18, 9.24], [-4.19, 6.27, 9.24], [-2.09, 6.27, 11.24], [-4.19, 4.19, 11.38], [-2.09, 6.27, 13.85], [-4.18, 4.18, 13.98], [-2.09, 6.27, 15.96], [-4.18, 6.27, 15.96], [-2.09, 4.18, 15.96], [-4.18, 4.18, 17.95], [-2.09, 6.27, 18.08], [-4.19, 4.2, 20.53], [-2.09, 6.27, 20.7], [-4.18, 4.17, 22.69], [-2.09, 4.18, 22.64], [-4.18, 6.27, 22.71], [-2.09, 6.24, 24.68], [-4.14, 4.18, 24.76], [-4.19, 8.37, 7.17], [-2.09, 10.46, 7.29], [-4.18, 8.37, 9.23], [-2.1, 8.36, 9.24], [-4.19, 10.46, 9.24], [-2.09, 10.45, 11.24], [-4.19, 8.37, 11.38], [-2.09, 10.45, 13.85], [-4.18, 8.36, 13.98], [-2.09, 10.45, 15.96], [-4.18, 10.45, 15.96], [-2.09, 8.36, 15.96], [-4.18, 8.36, 17.95], [-2.09, 10.45, 18.08], [-4.18, 8.34, 20.52], [-2.09, 10.44, 20.7], [-4.17, 8.36, 22.7], [-2.08, 8.35, 22.67], [-4.18, 10.45, 22.62], [-2.09, 10.43, 24.68], [-4.14, 8.46, 24.74], [4.17, 8.37, 7.17], [-6.27, 6.28, 7.29], [-0.0, 0.0, 9.23], [-6.28, 4.18, 9.24], [-0.01, 2.09, 9.24], [-6.28, 6.27, 11.24], [-0.01, 0.01, 11.38], [-6.27, 6.27, 13.85], [0.0, 0.0, 13.98], [-6.27, 6.27, 15.96], [0.0, 2.09, 15.96], [-6.27, 4.18, 15.96], [0.0, 0.0, 17.95], [-6.27, 6.27, 18.08], [-8.34, 4.19, 20.51], [-6.26, 6.27, 20.7], [-4.18, 12.54, 22.67], [-6.27, 4.17, 22.68], [0.01, 2.09, 22.63], [-6.32, 6.24, 24.64], [-0.0, 0.01, 24.71], [-0.01, 4.19, 7.17], [2.09, 6.28, 7.29], [-0.0, 4.18, 9.23], [2.09, 4.18, 9.24], [-0.01, 6.27, 9.24], [2.09, 6.27, 11.24], [-0.01, 4.19, 11.38], [2.09, 6.27, 13.85], [0.0, 4.18, 13.98], [2.09, 6.27, 15.96], [-0.0, 6.27, 15.96], [2.09, 4.18, 15.96], [0.0, 4.18, 17.95], [2.09, 6.27, 18.08], [0.02, 4.21, 20.52], [2.08, 6.25, 20.7], [-0.0, 4.18, 22.7], [-6.27, 8.35, 22.7], [0.01, 6.27, 22.71], [2.14, 6.28, 24.65], [-0.06, 4.13, 24.74], [-0.01, 8.37, 7.17], [-2.09, 2.09, 7.29], [-0.0, 8.37, 9.23], [2.09, 8.36, 9.24], [-0.01, 10.46, 9.24], [-2.09, 2.09, 11.24], [-0.01, 8.37, 11.38], [-2.09, 2.09, 13.85], [0.0, 8.36, 13.98], [-2.09, 2.09, 15.96], [0.0, 10.45, 15.96], [2.09, 8.36, 15.96], [0.0, 8.36, 17.95], [-2.09, 2.09, 18.08], [-0.0, 8.35, 20.53], [-2.09, 2.09, 20.7], [0.01, 8.36, 22.7], [2.1, 8.35, 22.64], [0.0, 10.45, 22.66], [-2.1, 2.08, 24.7], [0.03, 8.4, 24.76], [-3.2, 11.41, 37.63], [-2.32, 7.95, 37.59], [-2.19, 8.2, 34.54], [-3.38, 11.04, 34.57], [0.78, 8.9, 30.95], [-2.47, 7.58, 31.07], [-2.4, 7.92, 28.05], [-3.62, 10.75, 28.09], [-5.29, 7.23, 37.63], [-4.41, 3.77, 37.59], [-4.28, 4.02, 34.54], [-5.47, 6.86, 34.57], [-1.35, 4.71, 31.05], [-4.57, 3.38, 30.89], [-4.41, 3.71, 27.82], [-5.57, 6.56, 28.15], [0.98, 9.32, 37.63], [1.86, 5.86, 37.59], [1.99, 6.11, 34.54], [0.8, 8.95, 34.57], [-3.38, 11.01, 31.09], [1.66, 5.48, 31.16], [1.78, 5.71, 28.17], [0.61, 8.58, 27.9], [-1.11, 5.14, 37.63], [-0.23, 1.68, 37.59], [-0.1, 1.93, 34.54], [-1.29, 4.77, 34.57], [-5.48, 6.8, 31.16], [-0.41, 1.31, 31.06], [-0.2, 1.55, 28.04], [-1.39, 4.41, 28.01]], "relaxed_positions_A": [[-4.19, 4.19, 7.17], [-2.09, 6.28, 7.29], [-4.18, 4.18, 9.23], [-2.1, 4.18, 9.24], [-4.19, 6.27, 9.24], [-2.09, 6.27, 11.24], [-4.19, 4.19, 11.38], [-2.09, 6.27, 13.85], [-4.18, 4.18, 13.98], [-2.09, 6.27, 15.96], [-4.18, 6.27, 15.96], [-2.09, 4.18, 15.96], [-4.18, 4.18, 17.95], [-2.09, 6.27, 18.08], [-4.19, 4.18, 20.63], [-2.08, 6.29, 20.7], [-4.18, 4.17, 22.67], [-2.11, 4.18, 22.76], [-4.19, 6.25, 22.79], [-2.04, 6.29, 24.71], [-4.17, 4.18, 24.99], [-4.19, 8.37, 7.17], [-2.09, 10.46, 7.29], [-4.18, 8.37, 9.23], [-2.1, 8.36, 9.24], [-4.19, 10.46, 9.24], [-2.09, 10.45, 11.24], [-4.19, 8.37, 11.38], [-2.09, 10.45, 13.85], [-4.18, 8.36, 13.98], [-2.09, 10.45, 15.96], [-4.18, 10.45, 15.96], [-2.09, 8.36, 15.96], [-4.18, 8.36, 17.95], [-2.09, 10.45, 18.08], [-4.16, 8.29, 20.54], [-2.1, 10.42, 20.7], [-4.19, 8.34, 22.7], [-2.09, 8.35, 22.68], [-4.18, 10.44, 22.62], [-2.16, 10.37, 24.68], [-4.18, 8.45, 24.73], [4.17, 8.37, 7.17], [-6.27, 6.28, 7.29], [-0.0, 0.0, 9.23], [-6.28, 4.18, 9.24], [-0.01, 2.09, 9.24], [-6.28, 6.27, 11.24], [-0.01, 0.01, 11.38], [-6.27, 6.27, 13.85], [0.0, 0.0, 13.98], [-6.27, 6.27, 15.96], [0.0, 2.09, 15.96], [-6.27, 4.18, 15.96], [0.0, 0.0, 17.95], [-6.27, 6.27, 18.08], [-8.31, 4.19, 20.54], [-6.3, 6.28, 20.69], [-4.17, 12.53, 22.68], [-6.26, 4.17, 22.77], [-0.0, 2.08, 22.66], [-6.35, 6.32, 24.66], [-0.06, -0.01, 24.73], [-0.01, 4.19, 7.17], [2.09, 6.28, 7.29], [-0.0, 4.18, 9.23], [2.09, 4.18, 9.24], [-0.01, 6.27, 9.24], [2.09, 6.27, 11.24], [-0.01, 4.19, 11.38], [2.09, 6.27, 13.85], [0.0, 4.18, 13.98], [2.09, 6.27, 15.96], [0.0, 6.27, 15.96], [2.09, 4.18, 15.96], [0.0, 4.18, 17.95], [2.09, 6.27, 18.08], [-0.05, 4.17, 20.54], [2.08, 6.26, 20.7], [-0.02, 4.18, 22.7], [-6.28, 8.35, 22.64], [-0.0, 6.27, 22.66], [2.12, 6.27, 24.65], [0.04, 4.15, 24.73], [-0.01, 8.37, 7.17], [-2.09, 2.09, 7.29], [-0.0, 8.37, 9.23], [2.09, 8.36, 9.24], [-0.01, 10.46, 9.24], [-2.09, 2.09, 11.24], [-0.01, 8.37, 11.38], [-2.09, 2.09, 13.85], [0.0, 8.36, 13.98], [-2.09, 2.09, 15.96], [0.0, 10.45, 15.96], [2.09, 8.36, 15.96], [0.0, 8.36, 17.95], [-2.09, 2.09, 18.08], [-0.02, 8.4, 20.55], [-2.07, 2.07, 20.7], [0.01, 8.36, 22.7], [2.1, 8.36, 22.63], [0.0, 10.46, 22.76], [-2.03, 2.02, 24.71], [0.01, 8.32, 24.75], [-3.35, 11.25, 37.63], [-2.46, 7.8, 37.58], [-2.33, 8.04, 34.54], [-3.52, 10.89, 34.56], [0.8, 9.15, 31.16], [-2.46, 7.78, 31.16], [-2.36, 8.08, 28.11], [-3.55, 10.9, 28.2], [-5.44, 7.07, 37.63], [-4.55, 3.61, 37.58], [-4.42, 3.86, 34.54], [-5.61, 6.7, 34.56], [-1.36, 4.88, 31.21], [-4.57, 3.6, 30.9], [-4.32, 3.96, 27.23], [-5.54, 6.68, 28.21], [0.84, 9.16, 37.63], [1.72, 5.7, 37.58], [1.85, 5.95, 34.54], [0.66, 8.79, 34.56], [-3.33, 11.21, 31.24], [1.66, 5.62, 31.21], [1.84, 5.92, 28.18], [0.62, 8.76, 28.11], [-1.25, 4.98, 37.63], [-0.37, 1.52, 37.58], [-0.24, 1.77, 34.54], [-1.43, 4.61, 34.56], [-5.44, 6.96, 31.31], [-0.37, 1.51, 31.12], [-0.16, 1.73, 28.07], [-1.36, 4.57, 28.1]], "largest_force_eV_per_A": 0.067}, "notes_on_the_results": {"warnings": ["Bi has few states at its Fermi level, which its faces, strain or doping can therefore move, and it's calculated without spin–orbit coupling."]}, "run_times": ["structure search with the learned potential PET-MAD and D3 (137 atoms): 146 s on 16 vCPUs (Intel Xeon).", "r²SCAN+rVV10 potentials and edges of a bulk crystal in our DFT code (7 atoms): 8 s on 16 vCPUs (AMD EPYC).", "HSE06 band edges of a bulk crystal in our DFT code (7 atoms): 9 s on 16 vCPUs (AMD EPYC).", "r²SCAN+rVV10 relaxation of a slab in our DFT code, 3 runs (32 to 137 atoms): 44 to 1,095 s each on 16 vCPUs (AMD EPYC, Intel Xeon).", "r²SCAN+rVV10 single point of a slab in our DFT code (137 atoms): 383 s on 60 vCPUs (AMD EPYC).", "r²SCAN+rVV10 single point of a slab in our DFT code, 2 runs (32 to 105 atoms): 81 to 195 s each on 16 vCPUs (AMD EPYC, Intel Xeon)."]}